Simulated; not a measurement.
{"formula": "FrSc5S8", "space_group": "C2/m", "property": "band gap", "method": {"name": "HSE06, without phonons or spin–orbit coupling, but for the values that name the coupling", "program": "dft", "known_error": "In our tests on 150 semiconductors to which it gave 1 to 4 eV, HSE06 missed the measured gap by 0.3 eV on average, and was up to about 1 eV too narrow in ionic ones."}, "notes": ["HSE06's band edges were sought on its k-mesh, at points where the ground state's bands lie at or near their edges, and where its own levels pointed to a narrower gap. So a place that symmetry doesn't fix is usually taken from those bands, and is only rough.", "The change that spin–orbit coupling makes to the gap is from HSE06 made self-consistent with it.", "Coordinates of k are in the reciprocal axes of the conventional cell.", "The remaining notes are on the crystal's structure and ground state.", "Nearly all the compounds of Fr from which the hull is built are copies of like elements' compounds, so a missing competing phase is likelier than usual."], "values": {"band_gap_eV": 2.54, "gap_type": "indirect", "valence_top_at": "zone-boundary point k = (0, 0, 0.5)", "conduction_bottom_at": "zone-boundary point k = (0.5, 0.5, −0.5)", "least_direct_gap_eV": 2.71, "least_direct_gap_at": "near k = (0.08, 0, 0.31)", "band_gap_with_spin_orbit_eV": 2.53, "least_direct_gap_with_spin_orbit_eV": 2.7}, "structure": {"cell": {"a": 19.185, "b": 3.752, "c": 9.375, "beta": 104.47}, "sites": [["Fr", "2a", 0, 0, 0], ["Sc", "2d", 0, 0.5, 0.5], ["Sc", "4i", 0.1577, 0, 0.4672], ["Sc", "4i", 0.2051, 0, 0.8414], ["S", "4i", 0.0779, 0, 0.6502], ["S", "4i", 0.2653, 0, 0.3462], ["S", "4i", 0.3297, 0, 0.0123], ["S", "4i", 0.4139, 0, 0.6723]], "relaxed_in": "r²SCAN", "starting_structure": "a guess, made by putting other elements into another crystal's structure, with its cell estimated from like compounds, by learned potentials and a fit to DFT's volumes"}, "ground_state": {"method": "r²SCAN", "program": "dft", "energy_above_hull_meV_per_atom": 0, "band_gap_eV": 1.86, "band_gap_with_spin_orbit_eV": 1.86, "magnetic_order": "none"}, "run_times": {"this_property": ["HSE06 single point with band energies (14 atoms, 36 k-points, bands at 4 k-points): 17 s on 32 vCPUs (Intel Xeon).", "HSE06 single point with band energies (14 atoms, 15 k-points, bands at 3 k-points): 9 s on 16 vCPUs (AMD EPYC).", "HSE06+SOC single point with band energies (14 atoms, 15 k-points, bands at 3 k-points): 6.7 min on 32 vCPUs (Intel Xeon).", "Together these used 3.8 vCPU-hours."]}}